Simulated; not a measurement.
{"formula": "HfV4S8", "space_group": "P6_3/mmc", "property": "magnetic ground state among collinear orders", "method": {"name": "r²SCAN", "program": "dft", "known_error": "On insulators without a U in our tests, it told rightly whether a magnet has a net moment or is an antiferromagnet in 124 of 135, missed measured ordered moments by 0.4 μB on average, and gave an order to 9 of 22 that really have none. Its competing phases and elements may have used any of our builds. Put on one zero, their energies agreed within 0.13 meV per atom in nine of ten, but about one magnetic run in fifty ended in another state."}, "notes": ["The moments are spins alone, and a site's is that within a sphere whose radius is about 0.4 of its atom's shortest bond.", "A label such as V1 counts that element's sites, in the structure's order.", "The values with spin–orbit coupling rest on a further run, with no atom moved and the spins started along c. All the others leave it out."], "caution": "Some of these results are doubtful; see the notes after them.", "values": {"magnetic_order": "antiferromagnetic", "kind_of_order_is_decided_in_this_method": true, "net_moment_μB_per_formula_unit": 0.0, "site_moments_μB": {"V1": [0.75, -0.75], "V2": [1.0, -1.0, 0.82, -0.82], "S1": [0.03, -0.03]}, "with_spin_orbit": {"sizes_of_spin_moments_μB": {"V": {"from": 0.75, "to": 1.01}}}, "without_it_on_the_same_k_points": {"sizes_of_spin_moments_μB": {"V": {"from": 0.75, "to": 1.01}}}, "list_of_orders": [{"order": "the ground state's order (spins opposed in 2/3 of the V2–V2 pairs at 3.09 Å, 2/3 of the V1–V2 pairs at 3.23 Å and 1/3 at 5.51 Å)", "energy_meV_per_magnetic_atom": -13.9}, {"order": "spins opposed in 2/3 of the V2–V2 pairs at 3.09 Å, 2/3 of the V1–V2 pairs at 3.23 Å, 2/3 at 5.51 Å and none of the V1–V1 pairs at 6.25 Å (0.7 μB on V)", "energy_meV_per_magnetic_atom": -9.8}, {"order": "spins opposed in 2/3 of the V2–V2 pairs at 3.09 Å, 2/3 of the V1–V2 pairs at 3.23 Å, 2/3 at 5.51 Å and all of the V1–V1 pairs at 6.25 Å (0.7 μB on V)", "energy_meV_per_magnetic_atom": -9.7}, {"order": "parallel spins on V1 with V2 opposed (0.3 to 0.8 μB on V)", "energy_meV_per_magnetic_atom": 0}]}, "structure": {"cell": {"a": 6.519, "c": 12.458}, "sites": [["Hf", "2a", 0, 0, 0], ["V", "2b", 0, 0, 0.25], ["V", "6h", 0.4916, 0.9832, 0.25], ["S", "4f", "1/3", "2/3", 0.1297], ["S", "12k", 0.1683, 0.3366, 0.6328]], "relaxed_in": "r²SCAN", "starting_structure": "a guess, made by putting other elements into a known structure and scaling its cell"}, "ground_state": {"method": "r²SCAN", "program": "dft", "energy_above_hull_meV_per_atom": 113}, "notes_on_the_results": {"notes": ["By their coarse meshes of k-points, the list's energies can be several meV off.", "Spins are opposed in 2/3 of the V2–V2 pairs at 3.09 Å and in 2/3 of the V1–V2 pairs at 3.26 Å.", "This is the lowest state found from 34 collinear starts. The list's distances and energies, per V, are from rougher runs with fewer k-points, on the structure relaxed from parallel spins. With the two compared states relaxed and with the full k-points, this state lies 21 meV per V below the state whose large V spins are parallel. The list leaves out further states, from −7.1 up. In the list, the states at −9.8 and 0 are metals.", "By our own fit to the orders' energies, the couplings compete. So a non-collinear order, which this search leaves out, may be lower.", "In its magnetic order, a distortion shifts atoms by up to 0.01 Å, which is averaged out in the structure that is given.", "Without a U, the gap in r²SCAN of a compound with moments on an open d shell can be several times too narrow."]}}